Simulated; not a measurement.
{"formula": "La3NbO4S3", "space_group": "Pna2_1", "property": "effective masses", "method": {"name": "r²SCAN without spin–orbit coupling or phonons, as the bare bands' conductivity masses, averaged over each edge's carriers at 300 K", "program": "The DFT code and BoltzTraP2 26.3.1"}, "notes": ["A carrier's mass is the harmonic mean over directions.", "The distance to the next band is the least at one k-point, among the states within 0.1 eV of the edge.", "A density-of-states mass gives the effective density of states at 300 K, and can lie under the conductivity mass where a band isn't parabolic.", "The remaining notes are on the crystal's structure and ground state.", "The gap in r²SCAN is typically 20 to 30% too narrow, by our tests."], "caution": "Some of these results are doubtful; see the notes after them.", "structure": {"cell": {"a": 6.894, "b": 14.616, "c": 7.939}, "sites": [["La", "4a", 0.2201, 0.156, 0], ["La", "4a", 0.2247, 0.9173, 0.2443], ["La", "4a", 0.2319, 0.1664, 0.486], ["Nb", "4a", 0.1724, 0.9258, 0.7578], ["O", "4a", 0.1155, 0.8652, 0.9656], ["O", "4a", 0.126, 0.8883, 0.5311], ["O", "4a", 0.129, 0.0736, 0.2543], ["O", "4a", 0.1414, 0.0565, 0.7387], ["S", "4a", 0.0005, 0.731, 0.2522], ["S", "4a", 0.0351, 0.4903, 0.4595], ["S", "4a", 0.0561, 0.2997, 0.2334]], "relaxed_in": "r²SCAN", "starting_structure": "a guess, made by putting other elements into another crystal's structure, and relaxing or resizing it with learned potentials"}, "values": {"electron_mass_mₑ": 16, "electron_masses_by_direction_mₑ": {"along c": 14, "along a": 17, "along b": 17}, "electron_density_of_states_mass_mₑ": 14, "effective_density_of_conduction_states_at_300_K_per_cm3": 1.3e+21, "conduction_bottom_at": "Γ", "distance_to_the_next_conduction_band_eV": 0.0, "hole_mass_mₑ": 2.6, "hole_masses_by_direction_mₑ": {"along b": 1.9, "along a": 3.2, "along c": 3.2}, "hole_density_of_states_mass_mₑ": 3.5, "effective_density_of_valence_states_at_300_K_per_cm3": 1.6e+20, "valence_top_at": "Γ", "distance_to_the_next_valence_band_eV": 0.0}, "ground_state": {"method": "r²SCAN", "program": "dft", "energy_above_hull_meV_per_atom": 0, "magnetic_order": "none"}, "notes_on_the_results": {"on_the_method": {"known_error": "We have no test on bands as narrow as its electrons', whose masses depend strongly on the functional, and whose real carriers often hop as small polarons, while in our tests the holes' masses of nine semiconductors were 13% off HSE06's."}}, "run_times": {"this_property": ["r²SCAN single point with band energies, 6 runs (44 atoms, 18 k-points): from 39 s (bands at 22 k-points) to 6.0 min (bands at 320 k-points) on 16 vCPUs (AMD EPYC), summing to 22 min.", "r²SCAN single point with band energies (44 atoms, 18 k-points, bands at 1 k-point): 38 s on 4 vCPUs (AMD EPYC).", "BoltzTraP2, band interpolation and Boltzmann transport (44 atoms, 16 bands, 458 irreducible k-points): 8 s on 4 vCPUs (AMD EPYC).", "Together these used 6.0 vCPU-hours."]}}